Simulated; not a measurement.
{"material": "P-4m2 AlGaAs₂(100) [zincblende (110)] on Pnma SrHfO₃(001)", "family": "junctions of semiconductors and insulators", "design": {"substrate": "SrHfO3", "film": "AlGaAs2", "fit": 1}, "method": "One abrupt interface between two stoichiometric slabs in vacuum, at 0 K, with the film strained to the substrate. Indices are on the axes of each space group's standard setting. Each crystal was relaxed beforehand in r²SCAN+rVV10 in VASP. The learned potential PET-MAD ranked its faces and endings, and with D3 chose the arrangement, and but for magnetic metals and some other magnets set the film's thinning and inner displacements and each slab's far face, which DFT holds as they are. r²SCAN+rVV10 in our DFT code (PAW, 480 eV, dipole correction) relaxed up to 6 Å on each side of the interface, and the same atoms of each slab alone, for up to three pairs of endings. The values are those of the pair with the highest work of separation less the cost of its two cuts, which is the potential's less what the bare slabs gain in DFT. Band edges are those of the unstrained bulk crystals in HSE06, plus any spin–orbit shift from r²SCAN in VASP, lined up by the atoms' potentials in each slab's middle, and followed to the interface along any field there.", "check_against_measurements": {"summary": "The valence offsets were compared with published measurements on 103 pairs, whatever face was measured, and the conduction offsets on 40, many of them derived from measured gaps. They were 0.91 and 0.93 eV off (root mean square). Half of the valence offsets were within 0.38 eV, but 19 missed by over 1 eV, and the worst by 3.9 eV. Sorted afterwards, those with a face that is said to be made neutral by a partly filled plane, or with a warning of a field, did no better than predicting no change, and those with a gap of over 6 eV were about 1.2 eV off. The work and the dipole are unchecked. About a fifth of the library was added after this comparison: most of its magnets, ordered alloys and semimetals, every crystal of over 24 atoms, and those with Pr, Nd or a noble gas.", "properties": {"valence offset": {"bar": "missed, with a mean error in a change of 0.92 eV, against a bar of 0.35 and 1.76 for predicting no change", "least_change_taken_as_resolved": "0.95 eV"}, "conduction offset": {"bar": "missed, with a mean error in a change of 0.70 eV, against a bar of 0.35 and 1.42 for predicting no change", "least_change_taken_as_resolved": "0.95 eV"}}}, "warnings": ["Under this face, AlGaAs₂'s ordered cell has planes with unlike shares of Ga and Al, where a random alloy's are alike. So its bare levels and the values belong to this ordering and ending, and needn't be the alloy's.", "AlGaAs₂ is a small ordered cell, which stands for a crystal whose mixed atoms are usually disordered. Its gap and band edges may differ from a random one's by a few tenths of an eV.", "Nothing tests how far the two crystals would react in time, or whether this interface could be grown. Other faces, endings or oxygen contents can give very different values."], "substrate": {"formula": "SrHfO3", "space_group": "Pnma", "lattice_lengths_A": [5.779, 8.146, 5.761], "face": "(001)", "cells_in_the_ending": 1, "outer_planes_before_relaxing": "O₂, O at 0.9 Å, Sr₂Hf₂ at 1.3 Å, O at 1.7 Å", "on_the_relaxed_bare_face": "each element's outermost atom lies at a depth of 0.0 Å for O, 0.7 Å for Sr and 1.0 Å for Hf", "hse06_gap_eV": 5.74, "r2scan_rvv10_gap_without_spin_orbit_coupling_eV": 4.77, "spin_orbit_coupling_included": true, "bare_ionisation_energy_eV": 7.17, "bare_electron_affinity_eV": 1.42}, "film": {"formula": "AlGaAs2", "space_group": "P-4m2", "lattice_lengths_A": [3.996, 3.996, 5.672], "face": "(100)", "cells_in_the_ending": 1, "outer_planes_before_relaxing": "AlAs, GaAs at 2.0 Å", "on_the_relaxed_bare_face": "each element's outermost atom lies at a depth of 0.0 Å for As, 0.6 Å for Al and 2.1 Å for Ga", "note": "The lattice lengths are the unstrained crystal's, and the bare levels the strained film's.", "hse06_gap_eV": 1.75, "r2scan_rvv10_gap_without_spin_orbit_coupling_eV": 1.46, "spin_orbit_coupling_included": true, "bare_ionisation_energy_eV": 5.46, "bare_electron_affinity_eV": 3.71}, "fit": "2 cells of AlGaAs₂(100) on 1 of SrHfO₃(001), with [001] along [100], in 47.1 Å² and 118 atoms; the film is strained by +1.9% and +1.9% in the plane and −0.9% along its normal", "values": {"valence_offset_eV": 3.82, "conduction_offset_eV": -0.17, "work_of_separation_J_per_m2": 1.87, "shortest_distance_across_A": 1.78, "interface_dipole_eV": 2.12, "alignment": "straddling (type I), with the lower conduction edge in AlGaAs₂ and the higher valence edge in AlGaAs₂"}, "standard_errors": {}, "definitions": {"valence_offset_eV": "The film's valence edge less the substrate's.", "conduction_offset_eV": "The film's conduction edge less the substrate's.", "work_of_separation_J_per_m2": "The energy to part the interface into two relaxed slabs, with the film still strained.", "shortest_distance_across_A": "The shortest distance between an atom of the substrate and one of the film.", "interface_dipole_eV": "How far joining raises the film's levels against the substrate's, from where a common vacuum level puts them."}, "search": ["the learned potential PET-MAD, with D3's dispersion, relaxed 96 placings of 4 pairs of endings, and has a work of separation of 1.85 J/m² for this one", "SrHfO₃ ends, before relaxing and in one cell of its face, in O₂, O at 0.9 Å, Sr₂Hf₂ at 1.3 Å, O at 1.7 Å", "AlGaAs₂ ends, before relaxing and in one cell of its face, in AlAs, GaAs at 2.0 Å", "AlGaAs₂'s indices are on its ordered cell's axes, and its (100) is the (110) face of its parent zincblende"], "other_endings": ["in the same DFT with SrHfO₃ ending in O, O at 0.4 Å, O at 1.2 Å, Sr₂Hf₂ at 1.6 Å (the cut goes through a plane of O₂, and leaves it partly filled, with O), which ranks 0.12 J/m² behind: valence offset +3.82 eV, conduction offset −0.17 eV, dipole +2.11 eV and work of separation 1.87 J/m², with a bare ionisation energy of 7.17 eV for SrHfO₃ and Al–O nearest across (its joined cell's furthest atom, of O, moved 2.96 Å; less sure, for a rearranged joined cell and a rearranged bare slab)", "in the same DFT with AlGaAs₂ ending in GaAs, AlAs at 2.0 Å, which ranks 0.52 J/m² behind: valence offset +3.45 eV, conduction offset −0.54 eV, dipole +1.88 eV and work of separation 1.34 J/m², with a bare ionisation energy of 5.59 eV for AlGaAs₂ and Ga–O nearest across (its joined cell's furthest atom, of O, moved 0.75 Å)"], "bonding": "shortest distance across 1.78 Å (Al–O, the film's atom first); contacts within 1.17 times their covalent radii and 0.7 Å of both atoms' shortest: Al–O 4.2 per nm² at 1.78 Å, As–Sr 4.2 per nm² at 3.00–3.02 Å", "structure": {"cell_A": [[5.779, 0.0, 0.0], [0.0, 8.146, 0.0], [0.0, 0.0, 56.0]], "symbols": "O O O Sr Hf Hf Sr O O O O O O Sr Hf Hf Sr O O O O O O Sr Hf Hf Sr O O O O O O Sr Hf Hf Sr O O O O O O Sr Hf Hf Sr O O O O O O Sr Hf Hf Sr O O O O O O Sr Hf Hf Sr O O O Ga As Al As Ga As Al As Ga As Al As Ga As Al As Ga As Al As Ga As Al As Ga As Al As Ga As Al As Ga As Al As Ga As Al As Ga As Al As Ga As Al As", "substrate_atoms": 70, "positions_from_the_learned_potential_A": [[1.9, 4.03, 6.61], [1.9, 0.05, 6.61], [5.58, 6.11, 7.14], [3.04, 2.04, 7.47], [0.24, 8.1, 7.57], [0.23, 4.12, 7.57], [3.02, 6.11, 7.32], [5.6, 2.04, 7.56], [4.12, 4.26, 8.73], [4.12, 7.96, 8.73], [1.13, 4.31, 9.3], [1.13, 7.91, 9.3], [2.74, 2.04, 10.0], [5.61, 6.11, 10.42], [2.92, 0.01, 10.37], [2.92, 4.07, 10.38], [0.15, 2.04, 10.43], [2.98, 6.11, 10.76], [4.52, 3.78, 11.66], [4.52, 0.29, 11.66], [1.63, 3.78, 12.03], [1.63, 0.29, 12.03], [0.08, 6.11, 12.89], [3.03, 2.04, 13.26], [0.0, 0.0, 13.29], [0.0, 4.07, 13.29], [2.75, 6.11, 13.32], [5.7, 2.04, 13.68], [4.15, 4.36, 14.54], [4.15, 7.85, 14.54], [1.26, 4.36, 14.91], [1.26, 7.85, 14.91], [2.81, 2.04, 15.77], [5.64, 6.11, 16.14], [2.89, 0.0, 16.17], [2.89, 4.07, 16.17], [0.14, 2.04, 16.2], [2.97, 6.11, 16.56], [4.52, 3.78, 17.43], [4.52, 0.29, 17.43], [1.63, 3.78, 17.79], [1.63, 0.29, 17.79], [0.08, 6.11, 18.65], [3.03, 2.04, 19.02], [0.0, 0.0, 19.05], [0.0, 4.07, 19.05], [2.75, 6.11, 19.08], [5.7, 2.04, 19.44], [4.15, 4.36, 20.31], [4.15, 7.85, 20.31], [1.26, 4.3, 20.7], [1.26, 7.92, 20.7], [2.87, 2.04, 21.7], [5.66, 6.11, 21.9], [2.9, 8.12, 21.93], [2.9, 4.1, 21.93], [0.11, 2.04, 21.97], [2.95, 6.11, 22.2], [4.64, 3.98, 23.1], [4.64, 0.09, 23.11], [1.79, 3.96, 23.7], [1.79, 0.1, 23.7], [5.75, 6.11, 24.41], [3.11, 2.03, 24.7], [0.01, 0.01, 24.76], [0.0, 4.07, 24.76], [3.04, 6.1, 24.7], [5.7, 2.04, 24.59], [4.14, 4.1, 25.95], [4.14, 8.08, 25.95], [0.01, 1.97, 48.71], [4.62, 4.01, 49.39], [3.32, 4.01, 47.29], [1.91, 1.97, 47.19], [0.41, 1.98, 45.21], [4.75, 4.02, 45.25], [3.31, 4.01, 43.25], [1.9, 1.97, 43.25], [0.43, 1.99, 41.27], [4.77, 4.03, 41.27], [3.31, 4.01, 39.29], [1.9, 1.97, 39.29], [0.43, 1.99, 37.31], [4.77, 4.03, 37.31], [3.31, 4.01, 35.34], [1.9, 1.97, 35.34], [0.43, 1.99, 33.36], [4.77, 4.03, 33.36], [3.31, 4.03, 31.37], [1.89, 1.99, 31.39], [0.43, 1.99, 29.4], [4.78, 4.03, 29.42], [3.26, 4.05, 27.5], [1.82, 1.99, 27.41], [0.01, 6.05, 48.71], [4.62, 8.08, 49.39], [3.32, 8.08, 47.29], [1.91, 6.05, 47.19], [0.41, 6.05, 45.21], [4.75, 8.09, 45.25], [3.31, 8.09, 43.25], [1.9, 6.05, 43.25], [0.43, 6.06, 41.27], [4.77, 8.11, 41.27], [3.31, 8.09, 39.29], [1.9, 6.05, 39.29], [0.43, 6.06, 37.31], [4.77, 8.11, 37.31], [3.31, 8.09, 35.34], [1.9, 6.05, 35.34], [0.43, 6.06, 33.36], [4.77, 8.11, 33.36], [3.31, 8.11, 31.37], [1.9, 6.07, 31.39], [0.42, 6.06, 29.42], [4.78, 8.1, 29.42], [3.26, 8.1, 27.5], [1.75, 6.06, 27.39]], "relaxed_positions_A": [[1.9, 4.03, 6.61], [1.9, 0.05, 6.61], [5.58, 6.11, 7.14], [3.04, 2.04, 7.47], [0.24, 8.1, 7.57], [0.23, 4.12, 7.57], [3.02, 6.11, 7.32], [5.6, 2.04, 7.56], [4.12, 4.26, 8.73], [4.12, 7.96, 8.73], [1.13, 4.31, 9.3], [1.13, 7.91, 9.3], [2.74, 2.04, 10.0], [5.61, 6.11, 10.42], [2.92, 0.01, 10.37], [2.92, 4.07, 10.38], [0.15, 2.04, 10.43], [2.98, 6.11, 10.76], [4.52, 3.78, 11.66], [4.52, 0.29, 11.66], [1.63, 3.78, 12.03], [1.63, 0.29, 12.03], [0.08, 6.11, 12.89], [3.03, 2.04, 13.26], [0.0, 0.0, 13.29], [0.0, 4.07, 13.29], [2.75, 6.11, 13.32], [5.7, 2.04, 13.68], [4.15, 4.36, 14.54], [4.15, 7.85, 14.54], [1.26, 4.36, 14.91], [1.26, 7.85, 14.91], [2.81, 2.04, 15.77], [5.64, 6.11, 16.14], [2.89, 0.0, 16.17], [2.89, 4.07, 16.17], [0.14, 2.04, 16.2], [2.97, 6.11, 16.56], [4.52, 3.78, 17.43], [4.52, 0.29, 17.43], [1.63, 3.78, 17.79], [1.63, 0.29, 17.79], [0.08, 6.11, 18.65], [3.03, 2.04, 19.02], [0.0, 0.0, 19.05], [0.0, 4.07, 19.05], [2.75, 6.11, 19.08], [5.7, 2.04, 19.44], [4.15, 4.36, 20.31], [4.15, 7.85, 20.31], [1.26, 4.3, 20.69], [1.26, 7.92, 20.69], [2.86, 2.04, 21.68], [5.66, 6.11, 21.9], [2.9, 8.12, 21.93], [2.9, 4.09, 21.93], [0.11, 2.04, 21.98], [2.93, 6.11, 22.17], [4.63, 3.98, 23.11], [4.63, 0.09, 23.11], [1.79, 3.96, 23.69], [1.79, 0.1, 23.69], [5.72, 6.11, 24.39], [3.14, 2.03, 24.67], [0.01, 0.0, 24.79], [0.01, 4.07, 24.78], [3.08, 6.1, 24.67], [5.69, 2.04, 24.56], [4.13, 4.1, 25.94], [4.13, 8.1, 25.94], [-0.07, 1.98, 48.7], [4.54, 4.02, 49.37], [3.24, 4.02, 47.28], [1.83, 1.99, 47.18], [0.33, 1.99, 45.19], [4.67, 4.03, 45.23], [3.23, 4.03, 43.23], [1.82, 1.99, 43.23], [0.34, 2.0, 41.26], [4.69, 4.04, 41.26], [3.23, 4.03, 39.28], [1.82, 1.99, 39.28], [0.34, 2.0, 37.3], [4.69, 4.04, 37.3], [3.23, 4.03, 35.32], [1.82, 1.99, 35.32], [0.34, 2.0, 33.34], [4.69, 4.04, 33.34], [3.23, 4.04, 31.36], [1.8, 2.0, 31.35], [0.34, 2.01, 29.37], [4.7, 4.04, 29.39], [3.19, 4.06, 27.46], [1.72, 2.01, 27.34], [-0.07, 6.06, 48.7], [4.54, 8.09, 49.37], [3.24, 8.1, 47.28], [1.83, 6.06, 47.18], [0.33, 6.06, 45.19], [4.67, 8.1, 45.23], [3.23, 8.1, 43.23], [1.82, 6.06, 43.23], [0.34, 6.08, 41.26], [4.69, 8.12, 41.26], [3.23, 8.1, 39.28], [1.82, 6.06, 39.28], [0.34, 6.08, 37.3], [4.69, 8.12, 37.3], [3.23, 8.1, 35.32], [1.82, 6.06, 35.32], [0.34, 6.08, 33.34], [4.69, 8.12, 33.34], [3.23, 8.12, 31.36], [1.81, 6.08, 31.35], [0.33, 6.08, 29.38], [4.7, 8.11, 29.39], [3.19, 8.11, 27.46], [1.67, 6.08, 27.32]], "largest_force_eV_per_A": 0.055}, "run_times": ["structure search with the learned potential PET-MAD and D3 (118 atoms): 353 s on 16 vCPUs (Intel Xeon).", "r²SCAN+rVV10 potentials and edges of a bulk crystal in our DFT code, 2 runs (4 to 20 atoms): 7 to 13 s each on 16 vCPUs (AMD EPYC, Intel Xeon).", "HSE06 band edges of a bulk crystal in our DFT code (20 atoms): 32 s on 60 vCPUs (AMD EPYC).", "HSE06 band edges of a bulk crystal in our DFT code (4 atoms): 9 s on 16 vCPUs (AMD EPYC).", "r²SCAN+rVV10 relaxation of a slab in our DFT code, 7 runs (48 to 118 atoms): 64 to 785 s each on 16 vCPUs (AMD EPYC, Intel Xeon).", "r²SCAN+rVV10 single point of a slab in our DFT code, 7 runs (48 to 118 atoms): 56 to 384 s each on 16 vCPUs (AMD EPYC, Intel Xeon)."]}